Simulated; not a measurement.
{"reaction": "RhCl(CO) + HCl → RhHCl2(CO)", "what": "Oxidative addition in the gas: the metal inserts into the Cl–H bond of HCl.", "about": "One reaction of two uncharged molecules in the gas. The first is a precursor for atomic layer or chemical vapour deposition, a fragment of one or the product of its earlier exchanges, and the other a co-reactant, etchant, by-product or radical that it may meet. Such reactions run where doses overlap, and are only analogues of those on a surface. The reaction was listed by rule, so the same pair may react faster in another way, and its molecules may never have been made. Each is taken as a monomer, though some, such as BH3 and many of Al's, dimerise. Formulas show which atoms are joined, and no multiple bonds.", "method": {"program": "PySCF 2.15.1, in Gaussian basis sets with density fitting. Elements beyond Kr have scalar-relativistic core potentials, and lighter ones no relativity.", "search": "The learned potential OrbMol-v2 searched each molecule's shapes, conformers and spins. It sought the path from random guesses with the bonds half made, and by drawing the free molecules together, and followed each saddle down on both sides. Isomers of one complex are taken to interconvert freely.", "structures": "The lowest few forms of each molecule and the lowest path's saddles were relaxed in ωB97X-D3(BJ), in def2-TZVP with def2-SVP on C and H. So were that path's intermediates, and the reactants' complex and the deepest one where the potential binds them by over 34 kJ/mol, in one whole spin. That functional also gave the harmonic vibrations (by finite differences), the dipoles, the Mayer bond orders and the Hirshfeld charges, whose free atoms are spherical, spin-restricted Hartree–Fock ones.", "energies": "Single points on those structures in def2-TZVPD, with no counterpoise correction. ωB97M-V is the main method, and each molecule has the spin that is lowest in it. Open shells are unrestricted, and so is a singlet saddle, pair's complex or molecule with a partly filled d shell, where ωB97X-D3(BJ) finds that lower. Those states were tested for stability only in that functional, from which the others start. The d⁰ molecules of Cr, Ru and Os were tested too, unless a doubt says otherwise, but are taken as open shells only where all four functionals prefer that by 8 kJ/mol or more, since exact exchange favours it. Other singlet molecules are restricted and untested. r²SCAN has no exact exchange, and usually puts barriers too low. Spin–orbit coupling is left out, but for the levels of free O, OH and halogen atoms, which are from separate first-order PBE0 runs in our DFT code.", "CCSD(T)": "On restricted Hartree–Fock orbitals with a frozen core, in def2-TZVPP, plus MP2's change on going to def2-QZVPP. It isn't extrapolated to a complete basis. Transition metals' outer s and p shells, and the d shells of Ga to Br and In to I, are correlated in these valence bases with no counterpoise correction, which overbinds their saddles and complexes (by up to 26 kJ/mol, or 39%, in a few tests in MP2).", "thermal_terms": "Ideal gases at 1 bar, of rigid rotors with unscaled harmonic vibrations, each in one conformer. The entropy of modes under about 100 cm⁻¹ is damped by Grimme's formula. All the methods share these terms.", "rates": "Transition-state theory from the free reactants over each saddle, with Eckart's tunnelling. That is in series with their meeting, as hard spheres 5 Å across, and with the products' parting, by detailed balance with such a meeting (or for a single product, with its falling apart at kT/h). They're forward rates, in the limit of high pressure, with any complex in a steady state. An error of 10 kJ/mol changes one eightfold at 300 °C. The shared entropies' error can be tenfold too, and isn't in the spread."}, "known_errors": ["Against measurements on small molecules, ωB97M-V missed three of our five marks. Its reaction enthalpies are off by 7 kJ/mol on average (8%) in 27 cases with no transition metal, which passed, and by 20 (24%) in 14 with one, which missed. Its 16 rates of abstraction are off threefold on average, which passed. Its 12 other rates are off twentyfold, and their changes between like cases by 106%, which missed. The worst are its only two of transition metals: Ti(NMe2)4 with NH3 is ten million times too slow, for no known reason, and Fe(CO)4 with H2, which changes spin, 20,000 times too fast. Its 20 activation energies are off by 7 kJ/mol (42%), which missed. In that order CCSD(T), which lacks that Ti case, is off by 6%, 16%, elevenfold, eightfold and 21%. Four more cases have no calculated rate. Nearly all the rates are of silanes and germanes, and none is of Mo, W, Ru, Rh or Ir, nor of an exchange between centres, a silylation, an addition to an oxo or a transfer of O.", "In 47 random cases with a rate, most of them small, a separate search from other random starts gave one over ten times higher in 1 (2%), by 300,000 times, and over ten times lower in 2.", "DFT refines only the potential's lowest saddle for a stage, unless that fails. "], "molecules": {"RhCl(CO)": {"spin": "triplet", "other_spins_over_it_kJ_mol": {"singlet, as one determinant that mixes spins (⟨S²⟩ is 0.80 in ωB97M-V), so the pure spin's gap can be twice this": {"ωB97M-V": 21.3, "PW6B95-D3(BJ)": 18.3, "PBE0-D3(BJ)": 21.6, "r²SCAN-D4": 25.5}}, "charges_e": ["Rh +0.40"], "dipole_D": 4.34, "symmetry_number": 1}, "HCl": {"spin": "singlet", "reacting_bonds": ["Cl–H 1.28 Å, order 0.99"], "charges_e": ["Cl -0.13"], "dipole_D": 1.26, "symmetry_number": 1}, "RhHCl2(CO)": {"spin": "singlet", "reacting_bonds": ["Rh–Cl 2.25 Å, order 0.93", "Rh–H 1.49 Å, order 0.90"], "charges_e": ["Rh +0.45"], "dipole_D": 1.12, "symmetry_number": 1}}, "the_parted_bond_in_the_product": "Cl–H 2.76 Å, order 0.00", "reaction_enthalpy_at_298_K_kJ_mol": {"ωB97M-V": -75.8, "PW6B95-D3(BJ)": -85.3, "PBE0-D3(BJ)": -90.9, "r²SCAN-D4": -129.9, "CCSD(T)": -100.6, "range": "54.1 kJ/mol, 56% of their mean size", "signs": "agree"}, "of_which_zero_point_kJ_mol": 8.9, "reaction_entropy_at_298_K_J_mol_K": -135.7, "ωB97M-V_reaction_free_energy_at_1_bar_kJ_mol": {"100 °C": -25.2, "200 °C": -11.7, "300 °C": 1.7, "400 °C": 15.1}, "paths": [{"whole_spin": "singlet", "tries": 152, "path": "The lowest that one search found. A lower one may exist.", "another_search": "Those tries were in two searches, of which the other gave a path that DFT didn't confirm whole.", "stages": [{"saddle_between": "the reactants' complex and the product, by descents in DFT", "imaginary_mode_cm-1": "518i", "enthalpy_over_the_free_reactants_at_298_K_kJ_mol": {"ωB97M-V": -27.3, "PW6B95-D3(BJ)": -38.8, "PBE0-D3(BJ)": -39.2, "r²SCAN-D4": -60.9, "CCSD(T)": -54.4, "range": "33.6 kJ/mol, 76% of their mean size", "signs": "agree"}, "of_which_zero_point_kJ_mol": 3.2, "entropy_at_298_K_J_mol_K": -124.7, "parting": ["Cl–H 1.32 Å, order 0.84"], "forming": ["Rh–Cl 2.45 Å, order 0.45", "Rh–H 2.15 Å, order 0.11"], "charge_on_the_first_reactants_atoms_e": -0.13, "structure_Å": "Rh 0.00 0.00 0.00; C -0.89 -1.43 -0.61; O -1.48 -2.33 -0.99; Cl -1.84 1.02 0.70; Cl 2.24 -0.66 -0.73; H 1.41 -0.14 -1.62"}]}, {"whole_spin": "triplet", "tries": 192, "path": "The lowest found. A lower one may exist.", "stages": [{"saddle_between": "the reactants' complex and the product, by descents in DFT", "imaginary_mode_cm-1": "696i", "enthalpy_over_the_free_reactants_at_298_K_kJ_mol": {"ωB97M-V": 52.2, "PW6B95-D3(BJ)": 41.4, "PBE0-D3(BJ)": 35.6, "r²SCAN-D4": 3.2, "CCSD(T)": 36.0, "range": "49.0 kJ/mol, 145% of their mean size", "signs": "agree"}, "of_which_zero_point_kJ_mol": -1.5, "entropy_at_298_K_J_mol_K": -108.2, "parting": ["Cl–H 1.78 Å, order 0.28"], "forming": ["Rh–Cl 2.32 Å, order 0.77", "Rh–H 1.55 Å, order 0.67"], "charge_on_the_first_reactants_atoms_e": 0.13, "spin_on_them": 1.85, "structure_Å": "Rh 0.00 0.00 0.00; C -1.76 0.93 0.03; O -2.73 1.48 -0.14; Cl -0.16 -1.78 -1.38; Cl 1.78 1.50 -0.01; H 0.45 1.01 -1.09"}], "lowest_complexes_found": [{"what": "the reactants' complex", "enthalpy_over_the_free_reactants_at_298_K_kJ_mol": {"ωB97M-V": -43.8, "PW6B95-D3(BJ)": -42.4, "PBE0-D3(BJ)": -44.2, "r²SCAN-D4": -50.0, "range": "7.6 kJ/mol, 17% of their mean size", "signs": "agree"}, "entropy_at_298_K_J_mol_K": -107.2, "parting": ["Cl–H 1.31 Å, order 0.87"], "forming": ["Rh–Cl 2.76 Å, order 0.29", "Rh–H 2.64 Å, order 0.00"], "charge_on_the_first_reactants_atoms_e": -0.05, "spin_on_them": 1.93}]}], "rates": {"whole_spin": "singlet", "°C": [100, 200, 300, 400], "log10_rate_constant_cm3_per_molecule_and_s": {"ωB97M-V": [-9.6, -9.9, -10.1, -10.3], "PW6B95-D3(BJ)": [-9.4, -9.4, -9.5, -9.6], "PBE0-D3(BJ)": [-9.4, -9.4, -9.5, -9.6], "r²SCAN-D4": [-9.4, -9.3, -9.3, -9.3], "CCSD(T)": [-9.4, -9.3, -9.3, -9.3], "range": [0.2, 0.6, 0.8, 1.0]}, "ωB97M-V_log10_chance_per_collision": [-0.2, -0.5, -0.8, -1.1], "ωB97M-V_limited_at_300_°C_by": "a saddle", "ωB97M-V_tunnelling_factor_at_the_highest_saddle": [1.0, 1.0, 1.0, 1.0]}, "doubts": ["A single product has to lose its energy in collisions, so at a reactor's low pressure the rate can be far lower, or the product may fall apart in another way.", "Some of these results are doubtful; see the notes after them."], "notes_on_the_results": {"doubts": ["The rate is the singlet path's, which the reactants in their lowest spins can reach only by a change of spin. That crossing wasn't calculated, and can make it far slower.", "The triplet path, which the reactants enter with no crossing, gives a log10 rate constant of -16.5 at 300 °C in ωB97M-V, which is what would remain if they never crossed on the way in.", "Its highest saddle lies below the free reactants in electronic energy, where transition-state theory overstates the rate. No barrier was sought on the way into the complex before it."]}, "run_times": ["search over shapes, conformers and spins, with the learned potential OrbMol-v2, 3 runs (2 to 6 atoms): 10 to 23 s each on 4 vCPUs (AMD EPYC, Intel Xeon).", "ωB97X-D3(BJ) relaxations and vibrations, and single points in four functionals, in PySCF, 2 runs (4 to 6 atoms): 345 to 2,110 s each on 16 vCPUs (AMD EPYC, Intel Xeon).", "ωB97X-D3(BJ) relaxations and vibrations, and single points in four functionals, in PySCF (2 atoms): 8 s on 4 vCPUs (AMD EPYC).", "search for a reaction's path, with the learned potential OrbMol-v2, 4 runs (6 atoms): 89 to 291 s each on 16 vCPUs (AMD EPYC, Intel Xeon).", "ωB97X-D3(BJ) single points along a path, and a saddle search from its top, in PySCF (6 atoms): 1,982 s on 8 vCPUs (AMD EPYC).", "ωB97X-D3(BJ) saddle search and vibrations, and single points in four functionals, in PySCF, 2 runs (6 atoms): 661 to 830 s each on 8 vCPUs (AMD EPYC).", "CCSD(T) in a triple-zeta basis, and MP2 in that and a quadruple-zeta one, in PySCF, 3 runs (4 to 6 atoms): 337 to 470 s each on 8 vCPUs (AMD EPYC, Intel Xeon).", "ωB97X-D3(BJ) relaxation of a complex, its vibrations, and single points in four functionals, in PySCF (6 atoms): 385 s on 8 vCPUs (AMD EPYC).", "CCSD(T) in a triple-zeta basis, and MP2 in that and a quadruple-zeta one, in PySCF (6 atoms): 2,272 s on 16 vCPUs (Intel Xeon).", "CCSD(T) in a triple-zeta basis, and MP2 in that and a quadruple-zeta one, in PySCF (2 atoms): 4 s on 4 vCPUs (AMD EPYC)."]}